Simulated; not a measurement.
{"formula": "Ni2GeSe4", "space_group": "Pnma", "property": "magnetic ground state among collinear orders", "method": {"name": "r²SCAN", "program": "dft", "known_error": "On insulators without a U in our tests, it told rightly whether a magnet has a net moment or is an antiferromagnet in 124 of 135, missed measured ordered moments by 0.4 μB on average, and gave an order to 9 of 22 that really have none. Its competing phases and elements may have used any of our builds. Put on one zero, their energies agreed within 0.13 meV per atom in nine of ten, but about one magnetic run in fifty ended in another state."}, "notes": ["The moments are spins alone, and a site's is that within a sphere whose radius is about 0.4 of its atom's shortest bond.", "A label such as Ni1 counts that element's sites, in the structure's order.", "r²SCAN's large moments can open a gap in a chalcogenide or pnictide of Fe, Co or Ni that is really a metal, as FeSe is, though a real gap may also be over twice as wide."], "caution": "Some of these results are doubtful; see the notes after them.", "structure": {"cell": {"a": 12.704, "b": 7.383, "c": 6.069}, "sites": [["Ni", "4a", 0, 0, 0], ["Ni", "4c", 0.2346, 0.25, 0.4961], ["Ge", "4c", 0.4131, 0.25, 0.0753], ["Se", "4c", 0.0793, 0.25, 0.2463], ["Se", "4c", 0.4098, 0.25, 0.6864], ["Se", "8d", 0.1687, 0.5019, 0.7568]], "relaxed_in": "r²SCAN", "starting_structure": "a guess, made by putting other elements into another crystal's structure, and relaxing or resizing it with learned potentials"}, "values": {"magnetic_order": "antiferromagnetic", "kind_of_order_is_decided_in_this_method": true, "net_moment_μB_per_formula_unit": 0.0, "site_moments_μB": {"Ni1": [1.31, -1.31], "Ni2": [1.3, -1.3], "Se1": [0.04, -0.04], "Se2": [0.04, -0.04], "Se3": [0.04, -0.04]}, "list_of_orders": [{"order": "the ground state's order (spins opposed in all of the Ni1–Ni1 pairs at 3.71 Å, half of the Ni1–Ni2 pairs at 4.65 Å, all of the Ni2–Ni2 pairs at 4.81 Å, none at 7.06 Å, all at 7.08 Å, none of the Ni1–Ni1 pairs at 7.08 Å and all at 7.12 Å)", "energy_meV_per_magnetic_atom": -101}, {"order": "spins opposed in all of the Ni1–Ni1 pairs at 3.71 Å, half of the Ni1–Ni2 pairs at 4.65 Å, all of the Ni2–Ni2 pairs at 4.81 Å, none at 7.06 Å, all at 7.08 Å, all of the Ni1–Ni1 pairs at 7.08 Å and all at 7.12 Å", "energy_meV_per_magnetic_atom": -98}, {"order": "spins opposed in half of the Ni1–Ni1 pairs at 3.71 Å, 3/4 of the Ni1–Ni2 pairs at 4.65 Å, half of the Ni2–Ni2 pairs at 4.81 Å, half at 7.06 Å, half at 7.08 Å, half of the Ni1–Ni1 pairs at 7.08 Å and half at 7.12 Å", "energy_meV_per_magnetic_atom": -97}, {"order": "parallel spins", "energy_meV_per_magnetic_atom": 0}]}, "ground_state": {"method": "r²SCAN", "program": "dft", "energy_above_hull_meV_per_atom": 15}, "notes_on_the_results": {"notes": ["By their coarse meshes of k-points, the list's energies can be several meV off.", "Spins are opposed in all of the Ni1–Ni1 pairs at 3.69 Å and in half of the Ni1–Ni2 pairs at 3.84 Å. The spins form (010) layers 1.8 Å apart, two up and two down.", "This is the lowest state found from 40 collinear starts. The list's distances and energies, per Ni, are from rougher runs with fewer k-points, on the structure relaxed from parallel spins. With the two compared states relaxed and with the full k-points, this state lies 111 meV per Ni below parallel spins. The list leaves out further states, from −94 up. In the list, the state at 0 is a metal.", "By our own fit to the orders' energies, the couplings compete. So a non-collinear order, which this search leaves out, is likely to be lower on the undistorted crystal, although this order's distortion can make up for that.", "In its magnetic order, a distortion shifts atoms by up to 0.07 Å, which is averaged out in the structure that is given. Before that averaging, Ni2 has 6 Se at 2.49 to 2.66 Å."]}}